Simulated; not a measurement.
{"formula": "Hf4Al3C6", "space_group": "P6_3/mmc", "property": "orbital make-up of the electronic states", "method": {"name": "r²SCAN, with Löwdin's projections of the states", "program": "our DFT code", "known_error": "In our tests on 61 crystals, our DFT code and VASP agreed within 0.05 eV on a centre and 1 point on a share nine times in ten, but another choice of orbitals often changes a share by 10 to 60% of itself, and typically moves a centre by 0.1 eV, or by 0.3 for an early metal's d and 0.7 for a metal's p."}, "notes": ["Our DFT code projects the states on free atoms' orbitals, made orthogonal by Löwdin's method, and our own script averages over energy, so counts and shares are approximate.", "A shell's centre is the mean energy of the middle 80% of its filled states, over all its element's atoms, and its marks are the means around their 10% and 90% points. Its count includes its share of the bonds, so a formally empty shell has one too.", "Energies are from the Fermi level, and states are counted down to −17 eV. A shell may have gaps between its marks, so its centre is a mean and needn't be a level. Weight in a distant band can pull a mark far out, and the centre too.", "Densities of states are of both spins, and are converged to about 5%, except beside narrow peaks and in dips. Those at the Fermi level are averaged over about 0.1 eV, so beside a steep edge they take in its tail.", "The rest of the states lies in shells that aren't named, such as most elements' outer s, or in no orbital, as between the atoms. Most metals' empty p shells aren't projected on, so their neighbours' counts and shares take in part of that weight.", "These states are calculated without spin–orbit coupling, which would split Hf 5d."], "values": {"filled_shells": {"Hf 5d": {"electrons_per_atom": 2.8, "centre_eV": null, "lower_mark_eV": null, "upper_mark_eV": -1.8}, "Al 3p": {"electrons_per_atom": 1.5, "centre_eV": null, "lower_mark_eV": null, "upper_mark_eV": -3.1}, "C 2p": {"electrons_per_atom": 3.6, "centre_eV": -3.79, "lower_mark_eV": -6.5, "upper_mark_eV": -2.0}}, "states_at_the_fermi_level_per_eV_per_atom": 0.063, "mean_states_per_eV_per_atom_in_ranges_from_the_fermi_level": {"−1.5 to 0 eV": 0.084, "−0.3 to 0 eV": 0.062, "0 to 0.3 eV": 0.074, "0 to 1.5 eV": 0.16}, "shares_at_the_fermi_level_percent": {"Hf 5d": 67, "C 2p": 27, "Al 3p": 2, "the rest": 5}, "states_at_the_fermi_level_per_eV_per_atom_of_its_element": {"Hf 5d": 0.14, "Al 3p": 0.004, "C 2p": 0.037}}, "structure": {"cell": {"a": 3.315, "c": 32.724}, "sites": [["Hf", "4e", 0, 0, 0.1195], ["Hf", "4f", "1/3", "2/3", 0.0397], ["Al", "2c", "1/3", "2/3", 0.25], ["Al", "4f", "1/3", "2/3", 0.6884], ["C", "2a", 0, 0, 0], ["C", "2d", "1/3", "2/3", 0.75], ["C", "4f", "1/3", "2/3", 0.167], ["C", "4f", "1/3", "2/3", 0.5825]], "relaxed_in": "r²SCAN", "starting_structure": "a guess, made by putting other elements into another crystal's structure, and relaxing or resizing it with learned potentials"}, "ground_state": {"method": "r²SCAN", "program": "our DFT code", "energy_above_hull_meV_per_atom": 0, "magnetic_order": "none"}, "notes_on_the_results": {"notes": ["Part of Hf 5d lies far down, among the s bands, which pull its lower mark down to −10.7 eV, and can pull its centre too, which comes out at −4.35 eV, so neither is given as a value.", "Part of Al 3p lies far down, among the s bands, which pull its lower mark down to −13.4 eV, and can pull its centre too, which comes out at −7.68 eV, so neither is given as a value.", "Within 1.5 eV of the Fermi level the density of states, per eV and atom and averaged over about 0.1 eV, is highest (0.28) at the upper end of that range. Within 1.5 eV of the Fermi level it is lowest (0.058) at −0.45 eV."]}, "run_times": {"this_property": ["Our DFT code, r²SCAN single point with density of states (26 atoms, 432 k-points, 1,587-point k-mesh for the density of states): 48 s on 16 vCPUs (AMD EPYC)."]}}